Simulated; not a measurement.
{"title": "Ordered monolayers of R–SH (R = butyl) on bare β-Ga₂O₃(010), rebuilt into ridges", "method": "Plane-wave PAW DFT in VASP 6.6.1, at 0 K with no vibrations. rev-vdW-DF2 relaxed the structures, and r²SCAN+rVV10, optB88-vdW and BEEF-vdW are single points on those. The three vdW-DFs use VASP's recommended PAW datasets at 500 eV, and r²SCAN+rVV10 harder ones at 600 eV. The single points have real-space projectors, a dipole correction and on a metal a finer mesh of k-points than the relaxations. Smearing is Gaussian, of 0.15 eV on a metal and otherwise 0.03, and energies are extrapolated to none. At each density, rigid molecules with extended chains were packed from random starts, the learned potential PET-MAD-S with D3 relaxed and varied the best of those, and DFT relaxed the lowest few. The free molecule is the lowest of up to four conformers, with its chain extended. A second search on the potential began from the lowest arrangements of the heads and their protons that it had found with ethyl tails. Where a layer seemed to lie too high it had a further start, which was built from a like layer with another tail or on a like face, or came from a longer search on the potential.", "known_errors": "This kind of calculation missed our marks against measured monolayers, each of which was compared at its measured density, or else at the one with the lowest energy per molecule. For 33 layers the change of work function was off by 0.5 to 0.6 eV (69 to 87%, by the functional), mostly too negative, which is about as poor as guessing one value. Only 8 of those were measured from a clean face, and there rev-vdW-DF2 was off by 0.4 eV (56%). The tilts of 22 were off by 23° (109%), mostly too large. The thicknesses of 13 were off by 18%, and the densities of 18 by 19%, both mostly too small. The energies are unchecked. A second, harder search of 55 random layers found a packing over 0.1 eV lower for 3 of them, by up to 0.3 eV (16%). It moved their changes of work function, which depend strongly on the packing, by about 0.14 eV (12%) on average, and by up to 1.6 eV. Finer k-points moved 16 layers' energies by at most 0.02 eV (0.3% on average). The layer is a perfect crystal with at most three molecules in its cell, on a perfect face. So small a cell can space the heads unevenly, which overstates a layer's crowding. A real layer has disordered chains, domains and pinholes, and may rebuild the face, as thiolates do on Cu, Ag and Au by binding adatoms. The search started from the stated form of the head, with acidic protons free to move, so another form may be lower. No barrier to forming the layer, or to its falling apart, was calculated. The energies leave out the entropy that a gas loses on binding, and any solvent, so they don't by themselves say which density forms. ", "face": {"name": "bare β-Ga₂O₃(010), rebuilt into ridges", "made": "The slab was cut from the bulk crystal, with 6 planes, of which the lowest 2 are held. Its back is bare and relaxed. A wide search with a learned potential then found this form, in which a quarter of the top plane's Ga, each with two O, have moved on top of the rest, in rows, so that no Ga on that side has only three O. In rev-vdW-DF2, in our DFT code and a larger cell, it's 0.9 eV per nm² lower than the relaxed cut. It keeps the lattice constants of r²SCAN+rVV10, and was relaxed again in each layer's own cell.", "caveat": "A layer may bind the face as it was cut so much more strongly as to undo this form, which the search didn't try."}, "molecule": {"formula": "C₄H₁₀S", "smiles": "SCCCC", "R": "butyl"}, "equation": "R–SH → RS* + H*", "notation": "* marks what is on the face, and a negative energy is downhill from the clean face and the gas. The H* is on one of the face's anions. A tilt is from the face's normal, and the thickness runs from the clean face's highest atom to each molecule's highest, both other than H, and is averaged over the cell's molecules. The change of work function is that of the vacuum level over the face, against that under the slab. It leaves out band bending.", "layers": [{"molecules_per_nm²": 4.37, "area_per_molecule_Å²": 22.9, "molecules_in_the_cell": 3, "k_points": "2×3", "energy_of_the_equation_per_molecule_eV": {"rev-vdW-DF2": -1.98, "r²SCAN+rVV10": -2.19, "optB88-vdW": -2.17, "BEEF-vdW": -1.63}, "energy_per_area_in_rev-vdW-DF2_eV_per_nm²": -8.7, "change_of_work_function_eV": {"rev-vdW-DF2": -1.92, "r²SCAN+rVV10": -1.92, "optB88-vdW": -1.93, "BEEF-vdW": -1.9}, "tilt_of_each_tail_degrees": [23, 44, 29], "thickness_Å": 4.8, "gauche_bonds_within_the_cell's_tails": 0, "each_molecule's_bonds_to_the_face_Å": ["S–Ga 2.36, S–Ga 2.42", "S–Ga 2.23", "S–Ga 2.28"], "packings_relaxed_with_the_potential": 480, "DFT's_other_packings_above_it_eV_per_molecule": [0.11, 0.13, 0.17, 0.33], "notes_on_the_results": {"doubts": ["One of the face's O has moved by 3.2 Å under the layer, and the values include that change of the face."]}}, {"molecules_per_nm²": 2.91, "area_per_molecule_Å²": 34.4, "molecules_in_the_cell": 2, "k_points": "2×3", "energy_of_the_equation_per_molecule_eV": {"rev-vdW-DF2": -2.13, "r²SCAN+rVV10": -2.38, "optB88-vdW": -2.3, "BEEF-vdW": -1.89}, "energy_per_area_in_rev-vdW-DF2_eV_per_nm²": -6.2, "change_of_work_function_eV": {"rev-vdW-DF2": -1.38, "r²SCAN+rVV10": -1.34, "optB88-vdW": -1.38, "BEEF-vdW": -1.33}, "tilt_of_each_tail_degrees": [73, 50], "thickness_Å": 3.6, "gauche_bonds_within_the_cell's_tails": 0, "each_molecule's_bonds_to_the_face_Å": ["S–Ga 2.22", "S–Ga 2.26"], "packings_relaxed_with_the_potential": 435, "DFT's_other_packings_above_it_eV_per_molecule": [0.0, 0.01, 0.15]}, {"molecules_per_nm²": 1.46, "area_per_molecule_Å²": 68.7, "molecules_in_the_cell": 1, "k_points": "2×3", "energy_of_the_equation_per_molecule_eV": {"rev-vdW-DF2": -2.18, "r²SCAN+rVV10": -2.48, "optB88-vdW": -2.37, "BEEF-vdW": -1.86}, "energy_per_area_in_rev-vdW-DF2_eV_per_nm²": -3.2, "change_of_work_function_eV": {"rev-vdW-DF2": -0.9, "r²SCAN+rVV10": -0.89, "optB88-vdW": -0.9, "BEEF-vdW": -0.87}, "tilt_of_each_tail_degrees": [65], "thickness_Å": 2.3, "gauche_bonds_within_the_cell's_tails": 0, "each_molecule's_bonds_to_the_face_Å": ["S–Ga 2.26"], "packings_relaxed_with_the_potential": 190, "DFT's_other_packings_above_it_eV_per_molecule": [0.01, 0.01, 0.03]}], "between_the_densities": {"molecules_per_nm²_with_the_lowest_energy_per_molecule": {"rev-vdW-DF2": 1.46, "r²SCAN+rVV10": 1.46, "optB88-vdW": 1.46, "BEEF-vdW": 2.91}, "one_density_is_within_0.05_eV_of_the_lowest_in_every_method": true, "energy_of_each_added_molecule_eV": {"from 1.46 to 2.91 per nm²": {"rev-vdW-DF2": -2.1, "r²SCAN+rVV10": -2.3, "optB88-vdW": -2.2, "BEEF-vdW": -1.9}, "from 2.91 to 4.37 per nm²": {"rev-vdW-DF2": -1.7, "r²SCAN+rVV10": -1.8, "optB88-vdW": -1.9, "BEEF-vdW": -1.1}}, "note": "An added molecule's energy is a small difference between two layers, which magnifies their errors several times."}, "structure_of_one_layer": {"molecules_per_nm²": 4.37, "cell_Å": [[2.884, 11.854, 0.0], [-5.797, 0.0, 0.0], [0.0, 0.0, 36.0]], "atoms_Å": ["Ga -2.88 7.38 1.37 held", "Ga -0.05 4.48 1.37 held", "Ga 1.46 10.06 1.40 held", "Ga -4.38 1.80 1.40 held", "O -1.26 7.88 1.00 held", "O -1.66 3.98 1.00 held", "O 1.37 8.22 1.04 held", "O -4.30 3.64 1.04 held", "O -4.34 0.07 1.01 held", "O 1.42 11.79 1.01 held", "Ga -1.46 0.98 2.49 held", "Ga -1.47 10.88 2.49 held", "Ga -2.79 4.06 2.47 held", "Ga -0.13 7.80 2.47 held", "O 0.07 2.01 2.72 held", "O -2.99 9.85 2.72 held", "O -2.98 2.07 2.68 held", "O 0.05 9.79 2.68 held", "O 0.10 5.85 2.57 held", "O -3.03 6.01 2.57 held", "Ga -2.94 6.92 4.22", "Ga -0.03 4.88 4.20", "Ga 1.55 9.98 4.21", "Ga -4.48 1.91 4.28", "O -1.32 7.80 4.09", "O -1.68 4.08 4.15", "O 1.30 7.98 4.13", "O -4.25 3.88 4.16", "O -1.43 11.84 4.15", "O -1.49 0.03 4.16", "Ga -1.49 1.02 5.75", "Ga -1.45 10.89 5.74", "Ga -2.85 4.04 5.75", "Ga -0.13 7.83 5.59", "O 0.11 1.91 5.78", "O -3.04 2.06 5.74", "O 0.11 9.82 5.66", "O 0.03 5.93 5.71", "O -2.94 5.96 5.79", "Ga -2.87 6.98 7.34", "Ga 0.09 4.95 7.27", "Ga 1.52 9.96 7.09", "Ga -4.51 1.96 7.36", "O -1.32 7.97 7.19", "O -1.54 4.07 7.31", "O -1.49 11.80 7.36", "Ga -1.76 3.00 8.81", "Ga -3.07 -0.19 8.73", "Ga -2.20 6.43 10.58", "Ga -0.05 8.02 8.58", "O -4.25 3.86 7.19", "O 0.21 6.05 8.80", "O -3.11 6.27 9.00", "O 1.35 7.97 7.11", "O -3.00 9.90 5.71", "O -1.56 -0.01 7.35", "O -3.15 1.80 8.79", "O -0.22 1.87 8.67", "O 0.63 9.80 8.74", "O -0.99 7.91 10.25", "S -1.40 4.17 10.83", "C -2.83 3.50 11.82", "C -2.70 3.86 13.30", "C -4.05 3.77 14.02", "C -3.95 4.18 15.49", "H -2.82 2.41 11.66", "H -3.76 3.90 11.39", "H -1.97 3.20 13.79", "H -2.31 4.88 13.41", "H -4.77 4.42 13.50", "H -4.44 2.74 13.94", "H -3.25 3.53 16.04", "H -4.93 4.13 15.99", "H -3.58 5.21 15.58", "S 2.40 6.88 12.40", "C 1.89 8.64 12.13", "C 1.23 9.15 13.41", "C -0.03 8.40 13.83", "C -0.67 8.98 15.09", "H 1.20 8.70 11.29", "H 2.78 9.24 11.90", "H 1.97 9.12 14.24", "H 0.97 10.21 13.24", "H -0.76 8.43 13.00", "H 0.20 7.33 13.98", "H 0.03 8.91 15.95", "H -1.59 8.44 15.36", "H -0.92 10.04 14.95", "S -3.65 -0.76 10.86", "C -5.07 0.26 11.40", "C -5.21 0.17 12.92", "C -6.45 0.91 13.42", "C -6.62 0.82 14.93", "H -5.99 -0.11 10.91", "H -4.91 1.30 11.07", "H -5.26 -0.89 13.22", "H -4.30 0.57 13.40", "H -6.37 1.96 13.10", "H -7.34 0.50 12.90", "H -6.71 -0.23 15.26", "H -7.53 1.34 15.27", "H -5.76 1.26 15.46", "H 1.23 6.02 9.06", "H -1.18 8.82 10.62", "H -0.61 1.00 8.35"]}, "run_times": ["rev-vdW-DF2 relaxation of a molecule in VASP, with the learned potential PET-MAD-S choosing the steps, 2 runs (15 atoms): 190 to 277 s each on 32 vCPUs (AMD EPYC).", "single points of a molecule in VASP, in rev-vdW-DF2, optB88-vdW, BEEF-vdW (15 atoms): 207 s on 32 vCPUs (Intel Xeon).", "single points of a molecule in VASP, in r²SCAN+rVV10 (15 atoms): 176 s on 32 vCPUs (Intel Xeon).", "search over packings with the learned potential PET-MAD-S and D3, 38 runs (78 to 105 atoms): 419 to 1,777 s each on 32 vCPUs (AMD EPYC, Intel Xeon).", "rev-vdW-DF2 relaxation in VASP, with the learned potential PET-MAD-S choosing the steps, 17 runs (60 to 105 atoms): 448 to 1,934 s each on 32 vCPUs (AMD EPYC, Intel Xeon).", "single points in VASP, in rev-vdW-DF2, optB88-vdW, BEEF-vdW, 4 runs (60 to 105 atoms): 728 to 1,265 s each on 32 vCPUs (AMD EPYC, Intel Xeon).", "single points in VASP, in r²SCAN+rVV10, 4 runs (60 to 105 atoms): 2,432 to 4,077 s each on 32 vCPUs (AMD EPYC).", "single points in VASP, in rev-vdW-DF2, with spin, 3 runs (75 to 105 atoms): 497 to 981 s each on 32 vCPUs (AMD EPYC, Intel Xeon).", "search over packings with the learned potential PET-MAD-S and D3, 18 runs (69 to 75 atoms): 170 to 417 s each on 16 vCPUs (AMD EPYC, Intel Xeon)."]}